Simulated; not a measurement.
{"material": "R-3m B₆O(01-12) on P4₂/nmc ZrO₂(100)", "family": "junctions of semiconductors and insulators", "design": {"substrate": "ZrO2 P4_2/nmc", "film": "B6O", "fit": 1}, "method": "One abrupt interface between two stoichiometric slabs in vacuum, at 0 K, with the film strained to the substrate. Indices are on the axes of each space group's standard setting. Each crystal was relaxed beforehand in r²SCAN+rVV10 in VASP. The learned potential PET-MAD ranked its faces and endings, and with D3 chose the arrangement, and but for magnetic metals and some other magnets set the film's thinning and inner displacements and each slab's far face, which DFT holds as they are. r²SCAN+rVV10 in our DFT code (PAW, 480 eV, dipole correction) relaxed up to 6 Å on each side of the interface, and the same atoms of each slab alone, for up to three pairs of endings. The values are those of the pair with the highest work of separation less the cost of its two cuts, which is the potential's less what the bare slabs gain in DFT. Band edges are those of the unstrained bulk crystals in HSE06, plus any spin–orbit shift from r²SCAN in VASP, lined up by the atoms' potentials in each slab's middle, and followed to the interface along any field there.", "check_against_measurements": {"summary": "The valence offsets were compared with published measurements on 103 pairs, whatever face was measured, and the conduction offsets on 40, many of them derived from measured gaps. They were 0.91 and 0.93 eV off (root mean square). Half of the valence offsets were within 0.38 eV, but 19 missed by over 1 eV, and the worst by 3.9 eV. Sorted afterwards, those with a face that is said to be made neutral by a partly filled plane, or with a warning of a field, did no better than predicting no change, and those with a gap of over 6 eV were about 1.2 eV off. The work and the dipole are unchecked. About a fifth of the library was added after this comparison: most of its magnets, ordered alloys and semimetals, every crystal of over 24 atoms, and those with Pr, Nd or a noble gas.", "properties": {"valence offset": {"bar": "missed, with a mean error in a change of 0.92 eV, against a bar of 0.35 and 1.76 for predicting no change", "least_change_taken_as_resolved": "0.95 eV"}, "conduction offset": {"bar": "missed, with a mean error in a change of 0.70 eV, against a bar of 0.35 and 1.42 for predicting no change", "least_change_taken_as_resolved": "0.95 eV"}}}, "warnings": ["Nothing tests how far the two crystals would react in time, or whether this interface could be grown. Other faces, endings or oxygen contents can give very different values."], "caution": "Some of these results are doubtful; see the notes after them.", "substrate": {"formula": "ZrO2", "space_group": "P4_2/nmc", "lattice_lengths_A": [3.596, 3.596, 5.201], "face": "(100)", "cells_in_the_ending": 1, "outer_planes_before_relaxing": "ZrO₂, ZrO₂ at 1.8 Å", "on_the_relaxed_bare_face": "each element's outermost atom lies at a depth of 0.0 Å for O and 0.3 Å for Zr", "hse06_gap_eV": 5.69, "r2scan_rvv10_gap_without_spin_orbit_coupling_eV": 4.58, "spin_orbit_coupling_included": true, "bare_ionisation_energy_eV": 7.11, "bare_electron_affinity_eV": 1.42}, "film": {"formula": "B6O", "space_group": "R-3m", "lattice_lengths_A": [5.373, 5.373, 12.259], "face": "(01-12)", "cells_in_the_ending": 1, "outer_planes_before_relaxing": "B₃, O at 0.6 Å, B₂ at 1.0 Å, B₂ at 1.5 Å", "on_the_relaxed_bare_face": "each element's outermost atom lies at a depth of 0.0 Å for B and 0.5 Å for O", "note": "The lattice lengths are the unstrained crystal's, and the bare levels the strained film's.", "hse06_gap_eV": 2.8, "r2scan_rvv10_gap_without_spin_orbit_coupling_eV": 2.11, "spin_orbit_coupling_included": false, "bare_ionisation_energy_eV": 6.41, "bare_electron_affinity_eV": 3.61}, "fit": "2 cells of B₆O(01-12) on 3 of ZrO₂(100), with [01-1-1] along [001], in 56.1 Å² and 239 atoms; the film is strained by +1.4% and +0.4% in the plane and −0.3% along its normal", "values": {"valence_offset_eV": 2.68, "conduction_offset_eV": -0.21, "work_of_separation_J_per_m2": 2.74, "shortest_distance_across_A": 1.44, "interface_dipole_eV": 1.98, "alignment": "straddling (type I), with the lower conduction edge in B₆O and the higher valence edge in B₆O"}, "standard_errors": {}, "definitions": {"valence_offset_eV": "The film's valence edge less the substrate's.", "conduction_offset_eV": "The film's conduction edge less the substrate's.", "work_of_separation_J_per_m2": "The energy to part the interface into two relaxed slabs, with the film still strained.", "shortest_distance_across_A": "The shortest distance between an atom of the substrate and one of the film.", "interface_dipole_eV": "How far joining raises the film's levels against the substrate's, from where a common vacuum level puts them."}, "search": ["the learned potential PET-MAD, with D3's dispersion, relaxed 32 placings, and has a work of separation of 3.34 J/m² for this one", "ZrO₂ ends, before relaxing and in one cell of its face, in ZrO₂, ZrO₂ at 1.8 Å", "B₆O ends, before relaxing and in one cell of its face, in B₃, O at 0.6 Å, B₂ at 1.0 Å, B₂ at 1.5 Å"], "other_endings": [], "bonding": "shortest distance across 1.44 Å (B–O, the film's atom first); contacts within 1.17 times their covalent radii and 0.7 Å of both atoms' shortest: B–O 7.1 per nm² at 1.44–1.47 Å, O–Zr 3.6 per nm² at 2.25–2.28 Å, B–Zr 5.3 per nm² at 2.28–2.80 Å", "structure": {"cell_A": [[0.0, 5.201, 0.0], [-10.788, 0.0, 0.0], [0.0, 0.0, 50.4]], "symbols": "Zr O O Zr O O Zr O O Zr O O Zr O O Zr O O Zr O O Zr O O Zr O O Zr O O Zr O O Zr O O Zr O O Zr O O Zr O O Zr O O Zr O O Zr O O Zr O O Zr O O Zr O O Zr O O Zr O O Zr O O Zr O O Zr O O Zr O O Zr O O Zr O O Zr O O Zr O O Zr O O Zr O O B B B O B B B B B B O B B B B B B O B B B B B B O B B B B B B O B B B B B B O B B B B B B O B B B B B B O B B B B B B O B B B B B B O B B B B B B O B B B B B B O B B B B B B O B B B B B B O B B B B B B O B B B B B B O B B B B B B O B B B B B B O B B B B B B O B B B B B B O B B B", "substrate_atoms": 99, "positions_from_the_learned_potential_A": [[-7.19, 2.11, 6.93], [-5.39, 0.98, 6.59], [-5.39, 3.43, 6.65], [-5.39, 4.76, 8.2], [-7.19, 0.75, 8.45], [-7.19, 3.39, 8.48], [-7.19, 2.55, 10.42], [-5.39, 1.6, 10.42], [-5.4, 4.19, 10.26], [-5.39, 0.0, 12.1], [-7.19, 1.04, 12.1], [-7.19, 3.64, 12.1], [-7.19, 2.6, 13.9], [-5.39, 1.56, 13.9], [-5.39, 4.16, 13.9], [-5.39, 0.0, 15.7], [-7.19, 1.04, 15.7], [-7.19, 3.64, 15.7], [-7.19, 2.6, 17.5], [-5.39, 1.56, 17.5], [-5.39, 4.16, 17.5], [-5.39, 0.0, 19.29], [-7.19, 1.04, 19.29], [-7.19, 3.64, 19.29], [-7.17, 2.69, 21.06], [-5.49, 1.47, 21.34], [-5.32, 4.13, 21.02], [-5.44, 5.17, 22.91], [-7.31, 1.13, 23.5], [-7.11, 3.93, 22.71], [-7.58, 2.3, 25.14], [-4.59, 0.78, 25.07], [-5.74, 3.39, 25.02], [-3.6, 2.11, 6.93], [-1.8, 0.98, 6.59], [-1.8, 3.43, 6.65], [-1.8, 4.76, 8.2], [-3.59, 0.75, 8.45], [-3.6, 3.39, 8.48], [-3.59, 2.55, 10.42], [-1.8, 1.6, 10.42], [-1.8, 4.19, 10.26], [-1.8, 0.0, 12.1], [-3.6, 1.04, 12.1], [-3.6, 3.64, 12.1], [-3.6, 2.6, 13.9], [-1.8, 1.56, 13.9], [-1.8, 4.16, 13.9], [-1.8, 0.0, 15.7], [-3.6, 1.04, 15.7], [-3.6, 3.64, 15.7], [-3.6, 2.6, 17.5], [-1.8, 1.56, 17.5], [-1.8, 4.16, 17.5], [-1.8, 0.0, 19.29], [-3.6, 1.04, 19.29], [-3.6, 3.64, 19.29], [-3.61, 2.64, 21.13], [-1.75, 1.62, 21.05], [-2.08, 4.22, 21.17], [-1.74, 0.04, 22.87], [-3.47, 1.16, 22.91], [-4.13, 3.6, 23.01], [-3.59, 2.55, 24.69], [-1.74, 1.27, 25.16], [-1.95, 3.62, 24.12], [-0.0, 2.11, 6.93], [-8.99, 0.98, 6.59], [-8.99, 3.43, 6.65], [-8.99, 4.76, 8.2], [-10.79, 0.75, 8.45], [-0.0, 3.39, 8.48], [-10.78, 2.55, 10.42], [-8.99, 1.6, 10.42], [-8.99, 4.19, 10.26], [-8.99, 0.0, 12.1], [0.0, 1.04, 12.1], [0.0, 3.64, 12.1], [0.0, 2.6, 13.9], [-8.99, 1.56, 13.9], [-8.99, 4.16, 13.9], [-8.99, 0.0, 15.7], [0.0, 1.04, 15.7], [0.0, 3.64, 15.7], [0.0, 2.6, 17.5], [-8.99, 1.56, 17.5], [-8.99, 4.16, 17.5], [-8.99, 0.0, 19.29], [0.0, 1.04, 19.29], [0.0, 3.64, 19.29], [-10.68, 2.51, 21.04], [-8.89, 1.46, 21.19], [-8.97, 4.07, 21.05], [-8.96, 5.0, 22.89], [-10.76, 1.11, 22.9], [-10.77, 3.78, 22.69], [-0.11, 2.68, 24.48], [-9.57, 1.23, 25.38], [-9.0, 3.58, 24.38], [-0.44, 1.45, 43.81], [-1.24, 0.06, 43.55], [-10.42, 0.07, 43.55], [-3.13, 2.18, 43.24], [-1.92, 1.57, 42.88], [-9.73, 1.57, 42.89], [-0.43, 4.18, 42.46], [-0.44, 2.52, 42.43], [-9.79, 5.19, 41.95], [-1.87, 5.19, 41.95], [-3.13, 4.57, 41.51], [-10.35, 1.54, 41.19], [-1.31, 1.54, 41.19], [-0.44, 0.01, 40.94], [-3.13, 3.82, 40.22], [-9.42, 2.29, 39.99], [-2.24, 2.29, 39.99], [-0.43, 4.49, 39.63], [-9.94, 3.85, 39.2], [-1.72, 3.85, 39.2], [-3.14, 1.35, 38.76], [-3.13, 4.84, 38.73], [-1.72, 2.34, 38.29], [-9.94, 2.34, 38.29], [-0.44, 1.71, 37.85], [-2.24, 3.89, 37.5], [-9.41, 3.89, 37.5], [-3.13, 2.36, 37.25], [-0.44, 0.98, 36.55], [-1.33, 4.65, 36.29], [-10.34, 4.64, 36.29], [-3.13, 1.63, 35.94], [-1.85, 1.0, 35.5], [-9.81, 1.0, 35.51], [-0.44, 3.7, 35.06], [-0.43, 1.99, 35.03], [-9.81, 4.69, 34.6], [-1.85, 4.69, 34.6], [-3.13, 4.06, 34.16], [-10.33, 1.04, 33.81], [-1.32, 1.04, 33.81], [-0.43, 4.71, 33.55], [-3.13, 3.33, 32.85], [-9.42, 1.79, 32.6], [-2.25, 1.79, 32.6], [-0.43, 3.98, 32.25], [-9.94, 3.35, 31.81], [-1.72, 3.34, 31.81], [-3.14, 0.85, 31.37], [-3.13, 4.34, 31.34], [-1.72, 1.84, 30.9], [-9.94, 1.84, 30.9], [-0.44, 1.21, 30.46], [-2.24, 3.41, 30.11], [-9.42, 3.4, 30.12], [-3.13, 1.87, 29.86], [-0.45, 0.48, 29.14], [-1.35, 4.17, 28.88], [-10.35, 4.16, 28.93], [-3.13, 1.16, 28.52], [-1.86, 0.52, 28.07], [-9.79, 0.49, 28.15], [-0.44, 3.22, 27.67], [-0.41, 1.5, 27.66], [-9.76, 4.15, 27.26], [-1.87, 4.2, 27.14], [-3.17, 3.6, 26.66], [-10.25, 0.52, 26.45], [-1.25, 0.54, 26.36], [-0.37, 4.21, 26.21], [-5.83, 1.45, 43.81], [-6.64, 0.06, 43.55], [-5.02, 0.07, 43.55], [-8.53, 2.18, 43.24], [-7.32, 1.57, 42.88], [-4.34, 1.57, 42.89], [-5.83, 4.18, 42.46], [-5.83, 2.52, 42.43], [-4.39, 5.19, 41.95], [-7.27, 5.19, 41.95], [-8.53, 4.57, 41.51], [-4.95, 1.54, 41.19], [-6.71, 1.54, 41.19], [-5.83, 0.01, 40.94], [-8.53, 3.82, 40.22], [-4.03, 2.29, 39.99], [-7.63, 2.29, 39.99], [-5.83, 4.49, 39.63], [-4.54, 3.85, 39.2], [-7.11, 3.85, 39.2], [-8.53, 1.35, 38.76], [-8.52, 4.84, 38.73], [-7.11, 2.34, 38.29], [-4.55, 2.34, 38.29], [-5.83, 1.71, 37.85], [-7.63, 3.89, 37.5], [-4.02, 3.89, 37.5], [-8.52, 2.36, 37.25], [-5.83, 0.98, 36.55], [-6.72, 4.65, 36.29], [-4.94, 4.64, 36.29], [-8.52, 1.63, 35.94], [-7.24, 1.0, 35.5], [-4.41, 1.0, 35.51], [-5.83, 3.7, 35.06], [-5.83, 1.99, 35.03], [-4.41, 4.69, 34.6], [-7.24, 4.69, 34.6], [-8.53, 4.06, 34.16], [-4.93, 1.04, 33.81], [-6.72, 1.04, 33.81], [-5.82, 4.71, 33.55], [-8.53, 3.33, 32.85], [-4.03, 1.79, 32.6], [-7.64, 1.79, 32.6], [-5.83, 3.98, 32.25], [-4.54, 3.35, 31.81], [-7.11, 3.34, 31.81], [-8.53, 0.85, 31.37], [-8.52, 4.34, 31.34], [-7.11, 1.84, 30.9], [-4.55, 1.84, 30.9], [-5.82, 1.21, 30.47], [-7.63, 3.39, 30.14], [-4.01, 3.4, 30.12], [-8.53, 1.86, 29.88], [-5.81, 0.47, 29.18], [-6.69, 4.14, 28.98], [-4.92, 4.16, 28.93], [-8.53, 1.11, 28.61], [-7.25, 0.47, 28.19], [-4.41, 0.5, 28.1], [-5.83, 3.19, 27.76], [-5.86, 1.47, 27.66], [-4.41, 4.17, 27.24], [-7.29, 4.14, 27.32], [-8.5, 3.45, 26.95], [-5.08, 0.47, 26.39], [-6.82, 0.48, 26.52], [-5.88, 4.12, 26.27]], "relaxed_positions_A": [[-7.19, 2.11, 6.93], [-5.39, 0.98, 6.59], [-5.39, 3.43, 6.65], [-5.39, 4.76, 8.2], [-7.19, 0.75, 8.45], [-7.19, 3.39, 8.48], [-7.19, 2.55, 10.42], [-5.39, 1.6, 10.42], [-5.4, 4.19, 10.26], [-5.39, 0.0, 12.1], [-7.19, 1.04, 12.1], [-7.19, 3.64, 12.1], [-7.19, 2.6, 13.9], [-5.39, 1.56, 13.9], [-5.39, 4.16, 13.9], [-5.39, 0.0, 15.7], [-7.19, 1.04, 15.7], [-7.19, 3.64, 15.7], [-7.19, 2.6, 17.5], [-5.39, 1.56, 17.5], [-5.39, 4.16, 17.5], [-5.39, 0.0, 19.29], [-7.19, 1.04, 19.29], [-7.19, 3.64, 19.29], [-7.18, 2.71, 21.11], [-5.49, 1.5, 21.31], [-5.32, 4.15, 21.02], [-5.44, 5.21, 22.91], [-7.28, 1.21, 23.44], [-7.09, 3.99, 22.7], [-7.54, 2.28, 25.18], [-4.57, 0.77, 25.05], [-5.69, 3.37, 24.98], [-3.6, 2.11, 6.93], [-1.8, 0.98, 6.59], [-1.8, 3.43, 6.65], [-1.8, 4.76, 8.2], [-3.59, 0.75, 8.45], [-3.6, 3.39, 8.48], [-3.59, 2.55, 10.42], [-1.8, 1.6, 10.42], [-1.8, 4.19, 10.26], [-1.8, 0.0, 12.1], [-3.6, 1.04, 12.1], [-3.6, 3.64, 12.1], [-3.6, 2.6, 13.9], [-1.8, 1.56, 13.9], [-1.8, 4.16, 13.9], [-1.8, 0.0, 15.7], [-3.6, 1.04, 15.7], [-3.6, 3.64, 15.7], [-3.6, 2.6, 17.5], [-1.8, 1.56, 17.5], [-1.8, 4.16, 17.5], [-1.8, 0.0, 19.29], [-3.6, 1.04, 19.29], [-3.6, 3.64, 19.29], [-3.61, 2.65, 21.15], [-1.77, 1.64, 21.01], [-2.05, 4.23, 21.16], [-1.74, 0.01, 22.91], [-3.47, 1.19, 22.89], [-4.09, 3.66, 23.0], [-3.59, 2.55, 24.66], [-1.75, 1.19, 25.12], [-1.94, 3.54, 24.09], [-0.0, 2.11, 6.93], [-8.99, 0.98, 6.59], [-8.99, 3.43, 6.65], [-8.99, 4.76, 8.2], [-10.79, 0.75, 8.45], [-0.0, 3.39, 8.48], [-10.78, 2.55, 10.42], [-8.99, 1.6, 10.42], [-8.99, 4.19, 10.26], [-8.99, 0.0, 12.1], [0.0, 1.04, 12.1], [0.0, 3.64, 12.1], [0.0, 2.6, 13.9], [-8.99, 1.56, 13.9], [-8.99, 4.16, 13.9], [-8.99, 0.0, 15.7], [0.0, 1.04, 15.7], [0.0, 3.64, 15.7], [0.0, 2.6, 17.5], [-8.99, 1.56, 17.5], [-8.99, 4.16, 17.5], [-8.99, 0.0, 19.29], [0.0, 1.04, 19.29], [0.0, 3.64, 19.29], [-10.7, 2.53, 21.07], [-8.89, 1.51, 21.15], [-8.98, 4.11, 21.07], [-8.95, 5.02, 22.96], [-10.78, 1.1, 22.84], [-10.77, 3.79, 22.72], [-0.08, 2.66, 24.51], [-9.52, 1.13, 25.29], [-8.98, 3.51, 24.32], [-0.41, 1.42, 43.79], [-1.22, 0.03, 43.53], [-10.39, 0.03, 43.53], [-3.11, 2.15, 43.22], [-1.9, 1.54, 42.86], [-9.71, 1.54, 42.87], [-0.41, 4.15, 42.44], [-0.41, 2.49, 42.41], [-9.76, 5.16, 41.93], [-1.85, 5.16, 41.93], [-3.11, 4.54, 41.49], [-10.32, 1.51, 41.17], [-1.29, 1.51, 41.17], [-0.41, -0.02, 40.92], [-3.11, 3.79, 40.21], [-9.4, 2.26, 39.97], [-2.21, 2.26, 39.97], [-0.41, 4.45, 39.61], [-9.91, 3.82, 39.18], [-1.69, 3.82, 39.18], [-3.11, 1.32, 38.74], [-3.1, 4.81, 38.71], [-1.69, 2.31, 38.27], [-9.91, 2.31, 38.27], [-0.41, 1.68, 37.83], [-2.21, 3.86, 37.49], [-9.39, 3.86, 37.48], [-3.1, 2.33, 37.23], [-0.41, 0.95, 36.53], [-1.3, 4.61, 36.28], [-10.31, 4.61, 36.28], [-3.1, 1.6, 35.93], [-1.82, 0.97, 35.48], [-9.78, 0.96, 35.49], [-0.41, 3.67, 35.05], [-0.41, 1.96, 35.02], [-9.78, 4.66, 34.58], [-1.82, 4.66, 34.58], [-3.11, 4.03, 34.14], [-10.3, 1.01, 33.79], [-1.3, 1.01, 33.79], [-0.41, 4.68, 33.54], [-3.11, 3.3, 32.84], [-9.39, 1.76, 32.58], [-2.22, 1.76, 32.58], [-0.41, 3.95, 32.23], [-9.91, 3.32, 31.79], [-1.69, 3.31, 31.8], [-3.11, 0.82, 31.35], [-3.1, 4.31, 31.32], [-1.69, 1.8, 30.89], [-9.91, 1.81, 30.88], [-0.41, 1.18, 30.43], [-2.21, 3.36, 30.09], [-9.4, 3.36, 30.1], [-3.1, 1.83, 29.83], [-0.42, 0.46, 29.11], [-1.33, 4.13, 28.85], [-10.33, 4.12, 28.89], [-3.11, 1.12, 28.5], [-1.83, 0.49, 28.04], [-9.76, 0.46, 28.11], [-0.42, 3.2, 27.62], [-0.38, 1.47, 27.6], [-9.74, 4.13, 27.21], [-1.85, 4.17, 27.1], [-3.15, 3.57, 26.62], [-10.22, 0.48, 26.4], [-1.23, 0.51, 26.32], [-0.35, 4.21, 26.16], [-5.8, 1.42, 43.79], [-6.61, 0.03, 43.53], [-5.0, 0.03, 43.53], [-8.5, 2.15, 43.22], [-7.29, 1.54, 42.86], [-4.32, 1.54, 42.87], [-5.8, 4.15, 42.44], [-5.8, 2.49, 42.41], [-4.37, 5.16, 41.93], [-7.24, 5.16, 41.93], [-8.5, 4.54, 41.49], [-4.93, 1.51, 41.17], [-6.68, 1.51, 41.17], [-5.8, -0.02, 40.92], [-8.5, 3.79, 40.21], [-4.0, 2.26, 39.97], [-7.61, 2.26, 39.97], [-5.8, 4.45, 39.61], [-4.52, 3.82, 39.18], [-7.09, 3.82, 39.18], [-8.5, 1.32, 38.74], [-8.5, 4.81, 38.71], [-7.09, 2.31, 38.27], [-4.52, 2.31, 38.27], [-5.8, 1.68, 37.83], [-7.61, 3.86, 37.49], [-3.99, 3.86, 37.48], [-8.5, 2.33, 37.23], [-5.81, 0.95, 36.53], [-6.7, 4.61, 36.28], [-4.92, 4.61, 36.28], [-8.5, 1.6, 35.93], [-7.22, 0.97, 35.48], [-4.39, 0.96, 35.49], [-5.81, 3.67, 35.05], [-5.8, 1.96, 35.02], [-4.39, 4.66, 34.58], [-7.22, 4.66, 34.58], [-8.5, 4.03, 34.14], [-4.91, 1.01, 33.79], [-6.69, 1.01, 33.79], [-5.8, 4.68, 33.54], [-8.5, 3.3, 32.84], [-4.0, 1.76, 32.58], [-7.61, 1.76, 32.58], [-5.8, 3.95, 32.23], [-4.52, 3.32, 31.79], [-7.09, 3.31, 31.8], [-8.5, 0.82, 31.35], [-8.5, 4.31, 31.32], [-7.09, 1.8, 30.89], [-4.52, 1.81, 30.88], [-5.8, 1.18, 30.44], [-7.61, 3.35, 30.12], [-3.99, 3.36, 30.1], [-8.5, 1.83, 29.86], [-5.79, 0.44, 29.15], [-6.67, 4.1, 28.94], [-4.89, 4.12, 28.9], [-8.49, 1.07, 28.58], [-7.23, 0.43, 28.15], [-4.38, 0.47, 28.07], [-5.81, 3.15, 27.72], [-5.83, 1.42, 27.62], [-4.38, 4.13, 27.21], [-7.27, 4.1, 27.29], [-8.49, 3.43, 26.9], [-5.05, 0.42, 26.36], [-6.79, 0.41, 26.48], [-5.85, 4.1, 26.22]], "largest_force_eV_per_A": 0.063}, "notes_on_the_results": {"warnings": ["The joined cell has rearranged, moving an atom of O in ZrO₂ by 1.2 Å, and another search could end elsewhere."]}, "run_times": ["structure search with the learned potential PET-MAD and D3 (239 atoms): 833 s on 16 vCPUs (AMD EPYC).", "r²SCAN+rVV10 potentials and edges of a bulk crystal in our DFT code, 2 runs (6 to 14 atoms): 4 s each on 16 vCPUs (AMD EPYC).", "HSE06 band edges of a bulk crystal in our DFT code, 2 runs (6 to 14 atoms): 6 to 8 s each on 16 vCPUs (AMD EPYC, Intel Xeon).", "r²SCAN+rVV10 relaxation of a slab in our DFT code, 3 runs (99 to 239 atoms): 71 to 973 s each on 16 vCPUs (AMD EPYC, Intel Xeon).", "r²SCAN+rVV10 single point of a slab in our DFT code, 3 runs (99 to 239 atoms): 51 to 140 s each on 16 vCPUs (AMD EPYC, Intel Xeon)."]}